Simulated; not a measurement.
{"material": "I4/mcm Hf₂Si(101) on Pna2₁ ZnSiN₂(010)", "family": "metals on semiconductors and insulators", "design": {"substrate": "ZnSiN2", "film": "Hf2Si", "fit": 1}, "method": "One abrupt interface between two stoichiometric slabs in vacuum, at 0 K, with the film strained to the substrate. Indices are on the axes of each space group's standard setting. Each crystal was relaxed beforehand in r²SCAN+rVV10 in VASP. The learned potential PET-MAD ranked its faces and endings, and with D3 chose the arrangement, and but for magnetic metals and some other magnets set the film's thinning and inner displacements and each slab's far face, which DFT holds as they are. r²SCAN+rVV10 in our DFT code (PAW, 480 eV, dipole correction) relaxed up to 6 Å on each side of the interface, and the same atoms of each slab alone, for up to three pairs of endings. The values are those of the pair with the highest work of separation less the cost of its two cuts, which is the potential's less what the bare slabs gain in DFT. Band edges are those of the unstrained bulk crystals in HSE06, plus any spin–orbit shift from r²SCAN in VASP, lined up by the atoms' potentials in each slab's middle, and followed to the interface along any field there.", "check_against_measurements": {"summary": "The barriers were compared with published measurements on 249 pairs, whatever face was measured and with a pair's two barriers related by its measured gap, and were 0.45 eV off for electrons and 0.53 for holes (root mean square), with the largest misses on wide gaps. Their differences between two substrates under one metal beat predicting none, though for electrons only narrowly without the gaps of over 5 eV, but those between two metals on one substrate didn't: they were 0.44 eV off against 0.38, though 70% of those measured at 0.2 eV or more had the right sign. The works were compared with those of 62 pairs, mostly from liquid drops on ceramics or glass and then raised by 28% (the median by which the solid metals' calculated surface energies exceed their liquids' measured surface tensions), and were 0.76 J/m² too high on average, most of all on nitrides, SiC and diamond, and their differences were worse than predicting none (1.04 against 0.54 J/m²). The dipole is unchecked. Where two metals' barriers were calculated to differ by 0.65 eV or more, the measured difference was typically a third of that, so a ranking of metals is the calculation's, and may not hold in real contacts. The 25 electron barriers that were calculated at 0.6 eV or less, with 1.5 eV or more for holes, were 0.5 eV too low on average. About a fifth of the library was added after this comparison: most of its magnets, ordered alloys and semimetals, every crystal of over 24 atoms, and those with Pr, Nd or a noble gas. Eleven electron barriers with those metals, seven of them Cr's, were then 0.77 eV off, or 0.43 without Cr on BN, which was 2.2 eV too low. Three more were stopped unfinished.", "properties": {"electron barrier": {"bar": "missed, with an error in a change of substrate of 0.63 eV, against a bar of 0.40 and 1.31 for predicting no change", "least_change_taken_as_resolved": "0.65 eV"}, "hole barrier": {"bar": "missed, with an error in a change of substrate of 0.80 eV, against a bar of 0.40 and 1.71 for predicting no change", "least_change_taken_as_resolved": "0.8 eV"}}, "failed": {"a barrier's change between two metals on one substrate": "an error of 0.44 eV, against a bar of 0.40 and 0.38 for predicting no change", "work of separation": "an error in a change of 1.04 J/m², against a bar of 0.45 and 0.54 for predicting no change"}}, "known_limit": "Against measurements of liquid metals on crystals with a gap, this method's works of separation did worse than predicting no change. They are those of ideal, clean faces, and can be many times the measured ones, above all on diamond, SiC and nitrides.", "warnings": ["Nothing tests how far the two crystals would react in time, or whether this interface could be grown. Other faces, endings or oxygen contents can give very different values."], "caution": "Some of these results are doubtful; see the notes after them.", "substrate": {"formula": "ZnSiN2", "space_group": "Pna2_1", "lattice_lengths_A": [5.229, 6.244, 5.019], "face": "(010)", "cells_in_the_ending": 1, "outer_planes_before_relaxing": "ZnSiN, N at 0.3 Å, ZnSiN at 1.7 Å, N at 1.9 Å", "on_the_relaxed_bare_face": "each element's outermost atom lies at a depth of 0.0 Å for N, 0.3 Å for Zn and 0.5 Å for Si", "hse06_gap_eV": 4.88, "r2scan_rvv10_gap_without_spin_orbit_coupling_eV": 3.86, "spin_orbit_coupling_included": true, "bare_ionisation_energy_eV": 7.25, "bare_electron_affinity_eV": 2.37}, "film": {"formula": "Hf2Si", "space_group": "I4/mcm", "lattice_lengths_A": [6.538, 6.538, 5.157], "face": "(101)", "cells_in_the_ending": 1, "outer_planes_before_relaxing": "Hf, Si at 0.4 Å, Hf at 0.8 Å, Hf at 2.0 Å", "on_the_relaxed_bare_face": "each element's outermost atom lies at a depth of 0.0 Å for Hf and 0.2 Å for Si", "note": "The lattice lengths are the unstrained crystal's, and the bare levels the strained film's.", "bare_work_function_eV": 3.48}, "fit": "4 cells of Hf₂Si(101) on 4 of ZnSiN₂(010), with [1-1-1] along [100], in 105.0 Å² and 264 atoms; the film is strained by −0.9% and −2.7% in the plane and +1.1% along its normal", "values": {"electron_barrier_eV": 2.35, "hole_barrier_eV": 2.53, "work_of_separation_J_per_m2": 2.8, "shortest_distance_across_A": 2.08, "interface_dipole_eV": -1.23}, "standard_errors": {"work_of_separation_J_per_m2": 0.1, "electron_barrier_eV": 0.11, "hole_barrier_eV": 0.11, "interface_dipole_eV": 0.09, "shortest_distance_across_A": 0.1}, "definitions": {"electron_barrier_eV": "The substrate's conduction edge less the Fermi level.", "hole_barrier_eV": "The Fermi level less the substrate's valence edge.", "work_of_separation_J_per_m2": "The energy to part the interface into two relaxed slabs, with the film still strained.", "shortest_distance_across_A": "The shortest distance between an atom of the substrate and one of the film.", "interface_dipole_eV": "How far joining raises the film's levels against the substrate's, from where a common vacuum level puts them.", "standard_errors": "Rough allowances for tied endings, a field in a slab, charge in r²SCAN's bands or a semimetal's gap on the k-mesh. They aren't statistical, and leave out the method's own error."}, "search": ["the learned potential PET-MAD, with D3's dispersion, relaxed 64 placings of 2 pairs of endings, and has a work of separation of 2.87 J/m² for this one", "ZnSiN₂ ends, before relaxing and in one cell of its face, in ZnSiN, N at 0.3 Å, ZnSiN at 1.7 Å, N at 1.9 Å", "Hf₂Si ends, before relaxing and in one cell of its face, in Hf, Si at 0.4 Å, Hf at 0.8 Å, Hf at 2.0 Å"], "other_endings": ["in the same DFT with ZnSiN₂ ending in another arrangement of the same planes, which ranks 0.12 J/m² behind: electron barrier 2.14 eV, hole barrier 2.74 eV, dipole −1.06 eV and work of separation 2.60 J/m², with a bare ionisation energy of 7.28 eV for ZnSiN₂ and Si–N nearest across (its joined cell's furthest atom, of Zn, moved 2.15 Å; less sure, for a rearranged joined cell and the start of a reaction or of mixing)", "another pair of endings ties with the first, in this ranking or in the potential's alone, so its values could have come first"], "bonding": "shortest distance across 2.08 Å (Si–N, the film's atom first); contacts within 1.17 times their covalent radii and 0.7 Å of both atoms' shortest: Si–N 1.0 per nm² at 2.08 Å, Hf–N 10.5 per nm² at 2.11–2.84 Å, Si–Si 1.9 per nm² at 2.35–2.55 Å, Si–Zn 2.9 per nm² at 2.36–2.55 Å, Hf–Zn 8.6 per nm² at 2.66–2.83 Å, Hf–Si 6.7 per nm² at 2.76–2.99 Å", "structure": {"cell_A": [[0.0, 5.229, 0.0], [-20.075, 0.0, 0.0], [0.0, 0.0, 43.2]], "symbols": "N Zn Si N N Si Zn N N Zn Si N N Si Zn N N Zn Si N N Si Zn N N Zn Si N N Si Zn N N Zn Si N N Si Zn N N Zn Si N N Si Zn N N Zn Si N N Si Zn N N Zn Si N N Si Zn N N Zn Si N N Si Zn N N Zn Si N N Si Zn N N Zn Si N N Si Zn N N Zn Si N N Si Zn N N Zn Si N N Si Zn N N Zn Si N N Si Zn N N Zn Si N N Si Zn N N Zn Si N N Si Zn N N Zn Si N N Si Zn N N Zn Si N N Si Zn N N Zn Si N N Si Zn N N Zn Si N N Si Zn N N Zn Si N N Si Zn N N Zn Si N N Si Zn N N Zn Si N N Si Zn N N Zn Si N N Si Zn N Hf Si Hf Hf Si Hf Hf Si Hf Hf Si Hf Hf Si Hf Hf Si Hf Hf Si Hf Hf Si Hf Hf Si Hf Hf Si Hf Hf Si Hf Hf Si Hf Hf Si Hf Hf Si Hf Hf Si Hf Hf Si Hf Hf Si Hf Hf Si Hf Hf Si Hf Hf Si Hf Hf Si Hf Hf Si Hf Hf Si Hf Hf Si Hf", "substrate_atoms": 192, "positions_from_the_learned_potential_A": [[-14.31, 2.89, 6.66], [-15.16, 4.56, 6.97], [-12.77, 3.15, 7.14], [-12.05, 4.67, 7.04], [-12.05, 2.05, 8.23], [-12.56, 0.39, 8.4], [-15.06, 2.13, 8.33], [-14.29, 0.28, 8.57], [-11.78, 4.96, 9.82], [-12.55, 3.07, 10.01], [-10.04, 4.85, 9.98], [-14.58, 3.17, 10.13], [-14.58, 0.56, 11.37], [-10.04, 2.23, 11.53], [-12.55, 0.44, 11.55], [-11.78, 2.32, 11.7], [-14.29, 2.91, 12.93], [-15.06, 4.79, 13.09], [-12.55, 2.99, 13.09], [-12.07, 4.67, 13.26], [-12.07, 2.05, 14.49], [-12.55, 0.38, 14.65], [-15.06, 2.18, 14.66], [-14.29, 0.29, 14.82], [-11.78, 4.94, 16.05], [-12.55, 3.05, 16.21], [-10.04, 4.85, 16.22], [-14.58, 3.18, 16.38], [-14.58, 0.56, 17.61], [-10.04, 2.23, 17.78], [-12.55, 0.44, 17.78], [-11.78, 2.32, 17.94], [-14.27, 2.94, 19.15], [-15.08, 4.81, 19.29], [-12.54, 3.02, 19.32], [-12.05, 4.68, 19.47], [-12.05, 2.07, 20.73], [-12.56, 0.41, 20.83], [-15.08, 2.25, 20.85], [-14.28, 0.39, 20.95], [-11.79, 4.92, 22.21], [-12.54, 2.98, 22.45], [-10.09, 4.86, 22.47], [-14.53, 3.35, 22.55], [-14.52, 0.79, 23.67], [-10.2, 2.32, 24.15], [-12.59, 5.16, 23.95], [-11.88, 2.63, 24.39], [-9.29, 2.89, 6.66], [-10.14, 4.56, 6.97], [-7.75, 3.15, 7.14], [-7.03, 4.67, 7.04], [-7.03, 2.05, 8.23], [-7.54, 0.39, 8.4], [-10.04, 2.13, 8.33], [-9.27, 0.28, 8.57], [-6.76, 4.96, 9.82], [-7.53, 3.07, 10.01], [-5.02, 4.85, 9.98], [-9.56, 3.17, 10.13], [-9.56, 0.56, 11.37], [-5.02, 2.23, 11.53], [-7.53, 0.44, 11.55], [-6.76, 2.32, 11.7], [-9.27, 2.91, 12.93], [-10.04, 4.79, 13.09], [-7.53, 2.99, 13.09], [-7.05, 4.67, 13.26], [-7.05, 2.05, 14.49], [-7.53, 0.38, 14.65], [-10.04, 2.18, 14.66], [-9.27, 0.29, 14.82], [-6.76, 4.94, 16.05], [-7.53, 3.05, 16.21], [-5.02, 4.85, 16.22], [-9.56, 3.18, 16.38], [-9.56, 0.56, 17.61], [-5.02, 2.23, 17.78], [-7.53, 0.44, 17.78], [-6.76, 2.32, 17.94], [-9.27, 2.89, 19.19], [-10.02, 4.79, 19.33], [-7.53, 2.97, 19.35], [-7.05, 4.64, 19.5], [-7.05, 2.01, 20.76], [-7.53, 0.33, 20.89], [-10.03, 2.18, 20.92], [-9.27, 0.28, 21.1], [-6.76, 4.82, 22.27], [-7.58, 2.94, 22.51], [-5.03, 4.7, 22.47], [-9.6, 3.2, 22.72], [-9.72, 0.62, 23.89], [-5.07, 2.01, 24.04], [-7.58, 0.24, 23.95], [-6.79, 2.08, 24.27], [-4.27, 2.89, 6.66], [-5.12, 4.56, 6.97], [-2.73, 3.15, 7.14], [-2.02, 4.67, 7.04], [-2.02, 2.05, 8.23], [-2.52, 0.39, 8.4], [-5.03, 2.13, 8.33], [-4.25, 0.28, 8.57], [-1.75, 4.96, 9.82], [-2.51, 3.07, 10.01], [-0.0, 4.85, 9.98], [-4.55, 3.17, 10.13], [-4.54, 0.56, 11.37], [-0.0, 2.23, 11.53], [-2.51, 0.44, 11.55], [-1.74, 2.32, 11.7], [-4.25, 2.91, 12.93], [-5.02, 4.79, 13.09], [-2.51, 2.99, 13.09], [-2.03, 4.67, 13.26], [-2.03, 2.05, 14.49], [-2.51, 0.38, 14.65], [-5.02, 2.18, 14.66], [-4.25, 0.29, 14.82], [-1.74, 4.94, 16.05], [-2.51, 3.05, 16.21], [-0.0, 4.85, 16.22], [-4.54, 3.18, 16.38], [-4.54, 0.56, 17.61], [-0.0, 2.23, 17.78], [-2.51, 0.44, 17.78], [-1.74, 2.32, 17.94], [-4.26, 2.88, 19.2], [-5.02, 4.77, 19.32], [-2.51, 2.98, 19.34], [-2.04, 4.65, 19.5], [-2.05, 2.03, 20.75], [-2.51, 0.35, 20.89], [-5.02, 2.08, 20.9], [-4.25, 0.19, 21.1], [-1.7, 4.9, 22.26], [-2.5, 3.02, 22.48], [-20.02, 4.87, 22.4], [-4.55, 3.03, 22.72], [-4.52, 0.35, 23.89], [-20.07, 2.27, 23.89], [-2.27, 0.43, 23.98], [-1.7, 2.33, 24.17], [-19.32, 2.89, 6.66], [-0.1, 4.56, 6.97], [-17.79, 3.15, 7.14], [-17.07, 4.67, 7.04], [-17.07, 2.05, 8.23], [-17.58, 0.39, 8.4], [-0.01, 2.13, 8.33], [-19.31, 0.28, 8.57], [-16.8, 4.96, 9.82], [-17.57, 3.07, 10.01], [-15.06, 4.85, 9.98], [-19.6, 3.17, 10.13], [-19.6, 0.56, 11.37], [-15.06, 2.23, 11.53], [-17.57, 0.44, 11.55], [-16.79, 2.32, 11.7], [-19.3, 2.91, 12.93], [-20.07, 4.79, 13.09], [-17.57, 2.99, 13.09], [-17.09, 4.67, 13.26], [-17.09, 2.05, 14.49], [-17.57, 0.38, 14.65], [-20.07, 2.18, 14.66], [-19.3, 0.29, 14.82], [-16.79, 4.94, 16.05], [-17.56, 3.05, 16.21], [-15.06, 4.85, 16.22], [-19.6, 3.18, 16.38], [-19.6, 0.56, 17.61], [-15.06, 2.23, 17.78], [-17.56, 0.44, 17.78], [-16.79, 2.32, 17.94], [-19.31, 2.92, 19.17], [-20.07, 4.79, 19.31], [-17.57, 3.02, 19.33], [-17.1, 4.69, 19.48], [-17.09, 2.09, 20.74], [-17.55, 0.41, 20.9], [-20.07, 2.18, 20.87], [-19.3, 0.32, 21.0], [-16.77, 4.96, 22.25], [-17.53, 3.11, 22.5], [-15.09, 4.99, 22.34], [-19.55, 3.22, 22.59], [-19.57, 0.62, 23.74], [-15.12, 2.42, 23.84], [-15.95, 0.3, 25.05], [-16.79, 2.37, 24.21], [-5.04, 4.16, 36.54], [-9.35, 0.27, 36.42], [-7.03, 1.57, 35.84], [-7.6, 4.11, 34.66], [-5.28, 0.28, 34.22], [-9.54, 1.6, 33.9], [-7.0, 1.63, 32.57], [-6.24, 4.25, 32.22], [-8.94, 4.35, 31.82], [-9.52, 1.59, 30.55], [-7.24, 3.03, 30.19], [-6.47, 0.43, 29.85], [-8.92, 4.39, 28.42], [-8.15, 1.8, 28.16], [-5.87, 3.3, 27.91], [-6.55, 0.52, 26.47], [-9.25, 0.4, 25.78], [-8.01, 3.08, 25.71], [-0.02, 0.24, 36.54], [-4.33, 1.57, 36.42], [-2.01, 2.88, 35.84], [-2.59, 0.19, 34.66], [-0.26, 1.59, 34.22], [-4.52, 2.91, 33.9], [-1.98, 2.94, 32.57], [-1.22, 0.33, 32.22], [-3.92, 0.42, 31.82], [-4.5, 2.93, 30.57], [-2.19, 4.34, 30.14], [-1.44, 1.72, 29.78], [-3.94, 0.51, 28.53], [-3.17, 3.14, 28.12], [-0.87, 4.53, 27.71], [-1.6, 1.89, 26.24], [-4.28, 1.91, 26.27], [-3.83, 4.45, 25.75], [-15.07, 1.55, 36.54], [-19.39, 2.88, 36.42], [-17.07, 4.18, 35.84], [-17.64, 1.5, 34.66], [-15.32, 2.9, 34.22], [-19.57, 4.21, 33.9], [-17.04, 4.25, 32.57], [-16.28, 1.63, 32.22], [-18.98, 1.73, 31.82], [-19.57, 4.21, 30.51], [-17.26, 0.38, 30.12], [-16.49, 2.98, 29.78], [-18.99, 1.76, 28.41], [-18.21, 4.37, 28.08], [-15.83, 0.46, 27.77], [-16.56, 2.97, 26.19], [-19.28, 3.12, 26.05], [-18.62, 0.49, 25.55], [-10.06, 2.86, 36.54], [-14.37, 4.19, 36.42], [-12.05, 0.26, 35.84], [-12.62, 2.8, 34.66], [-10.3, 4.2, 34.22], [-14.55, 0.29, 33.9], [-12.02, 0.32, 32.57], [-11.26, 2.94, 32.22], [-13.96, 3.04, 31.82], [-14.54, 0.26, 30.52], [-12.21, 1.65, 30.15], [-11.42, 4.26, 29.79], [-13.91, 2.94, 28.49], [-13.12, 0.31, 28.1], [-10.81, 1.69, 27.77], [-11.46, 4.08, 26.18], [-14.14, 4.18, 26.16], [-13.31, 1.61, 25.73]], "relaxed_positions_A": [[-14.31, 2.89, 6.66], [-15.16, 4.56, 6.97], [-12.77, 3.15, 7.14], [-12.05, 4.67, 7.04], [-12.05, 2.05, 8.23], [-12.56, 0.39, 8.4], [-15.06, 2.13, 8.33], [-14.29, 0.28, 8.57], [-11.78, 4.96, 9.82], [-12.55, 3.07, 10.01], [-10.04, 4.85, 9.98], [-14.58, 3.17, 10.13], [-14.58, 0.56, 11.37], [-10.04, 2.23, 11.53], [-12.55, 0.44, 11.55], [-11.78, 2.32, 11.7], [-14.29, 2.91, 12.93], [-15.06, 4.79, 13.09], [-12.55, 2.99, 13.09], [-12.07, 4.67, 13.26], [-12.07, 2.05, 14.49], [-12.55, 0.38, 14.65], [-15.06, 2.18, 14.66], [-14.29, 0.29, 14.82], [-11.78, 4.94, 16.05], [-12.55, 3.05, 16.21], [-10.04, 4.85, 16.22], [-14.58, 3.18, 16.38], [-14.58, 0.56, 17.61], [-10.04, 2.23, 17.78], [-12.55, 0.44, 17.78], [-11.78, 2.32, 17.94], [-14.27, 2.93, 19.16], [-15.1, 4.79, 19.29], [-12.55, 3.01, 19.33], [-12.05, 4.68, 19.48], [-12.06, 2.07, 20.73], [-12.57, 0.4, 20.85], [-15.09, 2.21, 20.84], [-14.3, 0.34, 20.94], [-11.81, 4.93, 22.24], [-12.56, 2.99, 22.47], [-10.1, 4.87, 22.5], [-14.59, 3.28, 22.55], [-14.52, 0.72, 23.62], [-10.15, 2.36, 24.16], [-12.68, 5.2, 23.97], [-11.83, 2.71, 24.4], [-9.29, 2.89, 6.66], [-10.14, 4.56, 6.97], [-7.75, 3.15, 7.14], [-7.03, 4.67, 7.04], [-7.03, 2.05, 8.23], [-7.54, 0.39, 8.4], [-10.04, 2.13, 8.33], [-9.27, 0.28, 8.57], [-6.76, 4.96, 9.82], [-7.53, 3.07, 10.01], [-5.02, 4.85, 9.98], [-9.56, 3.17, 10.13], [-9.56, 0.56, 11.37], [-5.02, 2.23, 11.53], [-7.53, 0.44, 11.55], [-6.76, 2.32, 11.7], [-9.27, 2.91, 12.93], [-10.04, 4.79, 13.09], [-7.53, 2.99, 13.09], [-7.05, 4.67, 13.26], [-7.05, 2.05, 14.49], [-7.53, 0.38, 14.65], [-10.04, 2.18, 14.66], [-9.27, 0.29, 14.82], [-6.76, 4.94, 16.05], [-7.53, 3.05, 16.21], [-5.02, 4.85, 16.22], [-9.56, 3.18, 16.38], [-9.56, 0.56, 17.61], [-5.02, 2.23, 17.78], [-7.53, 0.44, 17.78], [-6.76, 2.32, 17.94], [-9.27, 2.9, 19.19], [-10.02, 4.79, 19.34], [-7.53, 2.97, 19.35], [-7.06, 4.65, 19.5], [-7.05, 2.02, 20.76], [-7.54, 0.34, 20.9], [-10.04, 2.19, 20.93], [-9.28, 0.3, 21.11], [-6.78, 4.83, 22.28], [-7.56, 2.96, 22.51], [-5.04, 4.69, 22.5], [-9.59, 3.21, 22.7], [-9.74, 0.63, 23.94], [-5.03, 2.01, 24.06], [-7.62, 0.32, 23.92], [-6.74, 2.15, 24.29], [-4.27, 2.89, 6.66], [-5.12, 4.56, 6.97], [-2.73, 3.15, 7.14], [-2.02, 4.67, 7.04], [-2.02, 2.05, 8.23], [-2.52, 0.39, 8.4], [-5.03, 2.13, 8.33], [-4.25, 0.28, 8.57], [-1.75, 4.96, 9.82], [-2.51, 3.07, 10.01], [-0.0, 4.85, 9.98], [-4.55, 3.17, 10.13], [-4.54, 0.56, 11.37], [-0.0, 2.23, 11.53], [-2.51, 0.44, 11.55], [-1.74, 2.32, 11.7], [-4.25, 2.91, 12.93], [-5.02, 4.79, 13.09], [-2.51, 2.99, 13.09], [-2.03, 4.67, 13.26], [-2.03, 2.05, 14.49], [-2.51, 0.38, 14.65], [-5.02, 2.18, 14.66], [-4.25, 0.29, 14.82], [-1.74, 4.94, 16.05], [-2.51, 3.05, 16.21], [-0.0, 4.85, 16.22], [-4.54, 3.18, 16.38], [-4.54, 0.56, 17.61], [-0.0, 2.23, 17.78], [-2.51, 0.44, 17.78], [-1.74, 2.32, 17.94], [-4.27, 2.88, 19.2], [-5.01, 4.77, 19.34], [-2.52, 2.98, 19.35], [-2.07, 4.67, 19.48], [-2.07, 2.04, 20.76], [-2.52, 0.35, 20.93], [-5.01, 2.08, 20.91], [-4.27, 0.2, 21.13], [-1.73, 4.88, 22.24], [-2.48, 3.05, 22.54], [-20.11, 4.88, 22.37], [-4.54, 3.02, 22.71], [-4.65, 0.3, 23.97], [-20.1, 2.34, 23.92], [-0.84, -0.49, 25.08], [-1.63, 2.81, 24.38], [-19.32, 2.89, 6.66], [-0.1, 4.56, 6.97], [-17.79, 3.15, 7.14], [-17.07, 4.67, 7.04], [-17.07, 2.05, 8.23], [-17.58, 0.39, 8.4], [-0.01, 2.13, 8.33], [-19.31, 0.28, 8.57], [-16.8, 4.96, 9.82], [-17.57, 3.07, 10.01], [-15.06, 4.85, 9.98], [-19.6, 3.17, 10.13], [-19.6, 0.56, 11.37], [-15.06, 2.23, 11.53], [-17.57, 0.44, 11.55], [-16.79, 2.32, 11.7], [-19.3, 2.91, 12.93], [-20.07, 4.79, 13.09], [-17.57, 2.99, 13.09], [-17.09, 4.67, 13.26], [-17.09, 2.05, 14.49], [-17.57, 0.38, 14.65], [-20.07, 2.18, 14.66], [-19.3, 0.29, 14.82], [-16.79, 4.94, 16.05], [-17.56, 3.05, 16.21], [-15.06, 4.85, 16.22], [-19.6, 3.18, 16.38], [-19.6, 0.56, 17.61], [-15.06, 2.23, 17.78], [-17.56, 0.44, 17.78], [-16.79, 2.32, 17.94], [-19.31, 2.92, 19.17], [-20.1, 4.8, 19.31], [-17.58, 3.01, 19.34], [-17.11, 4.68, 19.48], [-17.1, 2.08, 20.73], [-17.57, 0.4, 20.89], [-20.1, 2.19, 20.87], [-19.31, 0.33, 21.01], [-16.8, 4.92, 22.24], [-17.54, 3.08, 22.53], [-15.12, 4.92, 22.32], [-19.55, 3.23, 22.57], [-19.72, 0.63, 23.78], [-15.14, 2.33, 23.88], [-15.69, 0.3, 25.2], [-16.83, 2.23, 24.28], [-4.88, 4.27, 36.56], [-9.2, 0.37, 36.44], [-6.88, 1.68, 35.86], [-7.45, 4.22, 34.68], [-5.12, 0.39, 34.23], [-9.38, 1.7, 33.92], [-6.85, 1.74, 32.59], [-6.08, 4.35, 32.23], [-8.79, 4.45, 31.83], [-9.38, 1.68, 30.54], [-7.09, 3.11, 30.18], [-6.31, 0.51, 29.83], [-8.77, 4.44, 28.44], [-8.01, 1.83, 28.11], [-5.76, 3.37, 27.85], [-6.36, 0.58, 26.32], [-9.12, 0.52, 25.92], [-7.95, 3.14, 25.7], [0.14, 0.35, 36.56], [-4.18, 1.68, 36.44], [-1.86, 2.98, 35.86], [-2.43, 0.3, 34.68], [-0.11, 1.69, 34.23], [-4.36, 3.01, 33.92], [-1.83, 3.04, 32.59], [-1.06, 0.43, 32.23], [-3.77, 0.53, 31.83], [-4.37, 3.02, 30.54], [-2.06, 4.44, 30.17], [-1.29, 1.83, 29.78], [-3.8, 0.59, 28.47], [-3.03, 3.26, 28.1], [-0.69, 4.64, 27.81], [-1.42, 1.96, 26.37], [-4.11, 2.08, 26.22], [-3.5, 4.6, 25.54], [-14.92, 1.65, 36.56], [-19.23, 2.99, 36.44], [-16.91, 4.29, 35.86], [-17.49, 1.6, 34.68], [-15.16, 3.0, 34.23], [-19.42, 4.32, 33.92], [-16.88, 4.35, 32.59], [-16.12, 1.74, 32.23], [-18.83, 1.84, 31.83], [-19.42, 4.32, 30.51], [-17.11, 0.48, 30.16], [-16.36, 3.09, 29.79], [-18.82, 1.85, 28.41], [-18.04, 4.48, 28.06], [-15.69, 0.61, 27.84], [-16.37, 3.07, 26.23], [-19.07, 3.26, 26.06], [-18.31, 0.71, 25.4], [-9.9, 2.96, 36.56], [-14.21, 4.29, 36.44], [-11.9, 0.37, 35.86], [-12.47, 2.91, 34.68], [-10.14, 4.31, 34.23], [-14.4, 0.4, 33.92], [-11.86, 0.43, 32.59], [-11.1, 3.05, 32.23], [-13.81, 3.14, 31.83], [-14.4, 0.37, 30.54], [-12.05, 1.74, 30.2], [-11.29, 4.36, 29.82], [-13.76, 3.05, 28.59], [-12.98, 0.43, 28.14], [-10.7, 1.86, 27.81], [-11.3, 4.21, 26.17], [-13.96, 4.37, 26.31], [-13.2, 1.84, 25.79]], "largest_force_eV_per_A": 0.05}, "notes_on_the_results": {"warnings": ["The joined cell has rearranged, moving an atom of Zn in ZnSiN₂ by 2.2 Å, and another search could end elsewhere."]}, "run_times": ["structure search with the learned potential PET-MAD and D3 (264 atoms): 1,076 s on 16 vCPUs (AMD EPYC).", "r²SCAN+rVV10 potentials and edges of a bulk crystal in our DFT code (16 atoms): 5 s on 16 vCPUs (AMD EPYC).", "HSE06 band edges of a bulk crystal in our DFT code (16 atoms): 12 s on 16 vCPUs (Intel Xeon).", "r²SCAN+rVV10 relaxation of a slab in our DFT code, 5 runs (72 to 264 atoms): 215 to 3,334 s each on 16 vCPUs (AMD EPYC, Intel Xeon).", "r²SCAN+rVV10 single point of a slab in our DFT code, 2 runs (264 atoms): 342 to 557 s each on 60 vCPUs (AMD EPYC).", "r²SCAN+rVV10 single point of a slab in our DFT code, 3 runs (72 to 192 atoms): 91 to 244 s each on 16 vCPUs (AMD EPYC, Intel Xeon)."]}